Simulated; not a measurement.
{"property": "segregation of a dopant, solute or vacancy to a planar fault", "host": "Ta", "host_structure": "bcc", "fault": "top of the slip by 1/2[1 -1 1] on (1 1 0)", "guest": "Nb on a site of Ta", "series": ["Guests on sites of Ta at the top of the slip by 1/2[1 -1 1] on (1 1 0) in bcc Ta"], "definition": "A segregation energy is that of the cell with the guest at a site, less that with it at the reference, 10.6 Å from the fault's middle. A negative one means that the fault binds the guest. The crystal has slipped by 0.50 of the vector, where its energy is highest, so a negative one lowers the barrier to slip.", "method": "r²SCAN, with plane waves and PAW, in a fixed periodic cell of 108 sites, in which the faults lie 21 Å apart and the guest 9.3 Å from its images. The learned potential PET-MAD, which knows no charge, relaxed 15 starts, with the guest or its neighbours pushed off each site. r²SCAN relaxed every atom, from each ideal site, keeping each start's symmetry, with each atomic plane's centre held sideways. The plane waves faded out smoothly about a cutoff of 330 eV, with Gaussian smearing of 0.2 eV, and energies are taken to zero width. It was relaxed on 4×3×1 k-points, and its energy is on 7×6×2 (generalised). The DFT code's search for lower electronic states ran on each final structure, on the coarser mesh, and included magnetic ones. PBEsol and RPBE repeated the main sites as single points on r²SCAN's structures, at 300 and 300 eV. The structures were scaled by 0.993 for PBEsol and 1.010 for RPBE, which brings the pure host to that functional's own volume. There is no spin–orbit coupling, and no vibration or temperature. Neighbours are listed out to 3.49 Å, or to 1.22 times the nearest one's distance if that is more.", "known_errors": "These segregation energies haven't been checked against measurements. Wider or longer cells, or denser k-meshes, moved the energies of ten substitutional solutes in nonmagnetic elemental metals by 0.005 eV (5%) on average, and at most by 0.02. Larger cells weren't tried in compounds. A search with three times the starts and no symmetry changed one of 13 cases drawn at random, none of them an interstitial, by over 0.01 eV. That was Ni in TiN, by 0.06, which can leave its site in several directions. A metal's expansion is an estimate, corrected by the finer mesh's stress and a guessed stiffness, and can differ by 0.05 Å from its relaxed structure's.", "segregation_energy_on_the_site_nearest_the_fault's_middle_eV": {"r2SCAN": -0.015, "PBEsol": -0.005, "RPBE": -0.006}, "agreement": "A method is within 0.01 of zero, so the sign is unsure. They span 0.01, or 115% of their mean size.", "sites": [{"height_ang": -1.24, "segregation_energy_eV": {"r2SCAN": -0.015, "PBEsol": -0.005, "RPBE": -0.006}, "r2SCAN": {"without_the_guest": {"neighbours_ang": "6 Ta at 2.863, 2 Ta at 2.870, 2 Ta at 3.305, 2 Ta at 3.312", "bader_charge_e": -0.02}, "neighbours_ang": "4 Ta at 2.855, 2 Ta at 2.865, 2 Ta at 2.880, 2 Ta at 3.325, 2 Ta at 3.338", "move_off_the_site_ang": 0.02, "bader_charge_e": 0.13, "segregation_on_the_coarser_mesh_eV": -0.018}}, {"height_ang": -3.59, "segregation_energy_eV": {"r2SCAN": -0.002, "PBEsol": 0.0, "RPBE": -0.001}, "r2SCAN": {"without_the_guest": {"neighbours_ang": "2 Ta at 2.848, 4 Ta at 2.862, 2 Ta at 2.870, 2 Ta at 3.292, 2 Ta at 3.305, 2 Ta at 3.312", "bader_charge_e": 0.02}, "neighbours_ang": "2 Ta at 2.835, 4 Ta at 2.853, 2 Ta at 2.861, 2 Ta at 3.309, 2 Ta at 3.322, 2 Ta at 3.330", "move_off_the_site_ang": 0.0, "bader_charge_e": 0.17, "segregation_on_the_coarser_mesh_eV": -0.004}}, {"height_ang": -5.91, "segregation_energy_eV": {"r2SCAN": 0.002}, "r2SCAN": {"without_the_guest": {"neighbours_ang": "2 Ta at 2.848, 4 Ta at 2.862, 2 Ta at 2.867, 2 Ta at 3.292, 4 Ta at 3.307", "bader_charge_e": 0.01}, "neighbours_ang": "2 Ta at 2.836, 6 Ta at 2.854, 2 Ta at 3.309, 4 Ta at 3.324", "move_off_the_site_ang": 0.0, "bader_charge_e": 0.16, "segregation_on_the_coarser_mesh_eV": 0.002}}, {"height_ang": -8.25, "segregation_energy_eV": {"r2SCAN": 0.001}, "r2SCAN": {"without_the_guest": {"neighbours_ang": "6 Ta at 2.862, 2 Ta at 2.867, 6 Ta at 3.306", "bader_charge_e": 0.0}, "neighbours_ang": "6 Ta at 2.852, 2 Ta at 2.857, 6 Ta at 3.324", "move_off_the_site_ang": 0.0, "bader_charge_e": 0.15, "segregation_on_the_coarser_mesh_eV": 0.001}}, {"height_ang": -10.59, "role": "the reference", "stands_at_eV": 0.0, "r2SCAN": {"without_the_guest": {"neighbours_ang": "8 Ta at 2.862, 6 Ta at 3.305", "bader_charge_e": 0.0}, "neighbours_ang": "8 Ta at 2.851, 6 Ta at 3.324", "move_off_the_site_ang": 0.0, "bader_charge_e": 0.15}}], "change_in_the_fault's_energy_for_each_percent_of_those_sites_mJ_per_m2": {"about": "It's an estimate for dilute guests spread at random, with no segregation. One part sums the energies on the 6 atomic planes of Ta nearest the fault, and is uncertain by about 0.6, from the reference alone. The other is from the fault's own stress, as each per cent changes the lattice by −0.001%, taken as alike along all axes.", "r2SCAN": -0.6, "its_parts": {"from_the_sites": -0.6, "from_the_lattice": 0.0}}, "relaxation_volume_at_the_reference_from_the_cell's_pressure_r2SCAN_ang3": 0.0, "clean_fault_r2SCAN": {"energy_mJ_per_m2": 765, "expansion_along_the_normal_ang": 0.14, "volume_for_each_site_ang3": 18.17}, "perfect_crystal_r2SCAN": {"space_group": "Im-3m (229)", "unstrained_cell_to_which_the_indices_refer": {"a_ang": 3.305, "b_ang": 3.305, "c_ang": 3.305, "alpha": 90.0, "beta": 90.0, "gamma": 90.0}, "bulk_modulus_at_fixed_shape_and_sites_GPa": 200}, "structures_r2SCAN": {"about": "The atoms are those nearest the guest, in Å from it, with z along the fault's normal.", "cell_ang": [[7.633, -5.397, 0.0], [1.908, 10.794, 0.0], [-1.431, 0.0, 21.175]], "at_a_height_of_-1.24_ang": ["Nb 0.000 0.000 0.000", "Ta -0.947 2.692 -0.027", "Ta -2.854 -0.004 -0.022", "Ta 2.855 0.004 -0.021", "Ta 0.949 -2.693 -0.026", "Ta 1.434 0.001 2.480", "Ta -1.434 -0.002 2.480", "Ta 0.952 1.349 -2.359", "Ta -0.951 -1.350 -2.359", "Ta -1.918 -2.716 -0.019", "Ta 1.919 2.716 -0.019", "Ta 1.915 -1.354 -2.376", "Ta -1.913 1.354 -2.377", "Ta 0.481 2.698 2.465", "Ta -0.479 -2.698 2.465", "Ta -2.381 2.696 2.459", "Ta 2.383 -2.696 2.460", "Ta 3.817 -2.699 -0.023", "Ta 0.001 0.000 -4.680", "Ta -3.812 -1.348 -2.366", "Ta 3.814 1.348 -2.366", "Ta 0.001 4.047 -2.370", "Ta 0.000 -4.047 -2.369", "Ta -4.289 0.001 2.461", "Ta 3.341 2.698 2.467", "Ta -3.340 -2.699 2.466", "Ta -0.476 1.350 4.816", "Ta 0.477 -1.350 4.815"], "at_the_reference": ["Nb 0.000 0.000 0.000", "Ta 2.850 -0.002 0.000", "Ta -2.850 0.002 0.000", "Ta -0.952 2.687 0.000", "Ta 0.951 1.345 2.328", "Ta -0.951 -1.345 -2.328", "Ta 0.952 -2.687 0.000", "Ta 0.951 1.345 -2.328", "Ta -0.951 -1.345 2.328", "Ta -1.918 1.356 2.352", "Ta -1.918 1.356 -2.351", "Ta 1.919 2.714 0.000", "Ta -1.919 -2.714 0.000", "Ta 1.918 -1.356 2.351", "Ta 1.918 -1.356 -2.352", "Ta 0.000 4.044 2.335", "Ta 0.000 4.044 -2.335", "Ta 3.813 1.348 2.335", "Ta 3.813 1.348 -2.335", "Ta -3.813 -1.348 2.335", "Ta -3.813 -1.348 -2.335", "Ta 0.000 -4.044 2.335", "Ta 0.000 -4.044 -2.335", "Ta 3.816 -2.699 0.000", "Ta 0.000 0.000 -4.676", "Ta 0.000 0.000 4.676"]}, "run_times": ["r²SCAN relaxation of the perfect crystal, in the DFT code (1 atoms): 18 s on 8 vCPUs (AMD EPYC).", "r²SCAN single points of the perfect crystal, in the DFT code (9 atoms): 131 s on 8 vCPUs (AMD EPYC).", "r²SCAN relaxations and single points along a slip, in the DFT code (9 atoms): 742 s on 16 vCPUs (AMD EPYC).", "a search of a guest's sites and forms on the learned potential PET-MAD (108 atoms): 37 s on 16 vCPUs (AMD EPYC).", "r²SCAN runs of the wide cell without a guest, in the DFT code, 2 runs (108 atoms): 359 to 974 s each on 16 vCPUs (AMD EPYC, Intel Xeon 6975P-C).", "r²SCAN relaxation and single point of a guest at one site, in the DFT code, 5 runs (108 atoms): 2,234 to 4,515 s each on 16 vCPUs (AMD EPYC, AMD EPYC 9755, Intel Xeon, Intel Xeon Platinum 8488C).", "PBEsol search for the perfect crystal's volume, in the DFT code (1 atoms): 7 s on 8 vCPUs (AMD EPYC).", "PBEsol single points on r²SCAN's structures, in the DFT code, 3 runs (108 atoms): 843 to 1,249 s each on 16 vCPUs (AMD EPYC).", "RPBE search for the perfect crystal's volume, in the DFT code (1 atoms): 6 s on 8 vCPUs (AMD EPYC).", "RPBE single points on r²SCAN's structures, in the DFT code, 3 runs (108 atoms): 1,232 to 5,539 s each on 16 vCPUs (Intel Xeon, Intel Xeon 6975P-C)."]}